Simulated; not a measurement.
{"reaction": "Ti(CH3)Cl3 + Zn(C2H5)2 → Ti(C2H5)Cl3 + Zn(C2H5)(CH3)", "what": "Exchange of ligands in the gas: CH3 on Ti changes places with C2H5 on the Zn of Zn(C2H5)2.", "about": "One reaction of two uncharged molecules in the gas. The first is a precursor for atomic layer or chemical vapour deposition, a fragment of one or the product of its earlier exchanges, and the other a co-reactant, etchant, by-product or radical that it may meet. Such reactions run where doses overlap, and are only analogues of those on a surface. The reaction was listed by rule, so the same pair may react faster in another way, and its molecules may never have been made. Each is taken as a monomer, though some, such as BH3 and many of Al's, dimerise. Formulas show which atoms are joined, and no multiple bonds.", "method": {"program": "PySCF 2.15.1, in Gaussian basis sets with density fitting. Elements beyond Kr have scalar-relativistic core potentials, and lighter ones no relativity.", "search": "The learned potential OrbMol-v2 searched each molecule's shapes, conformers and spins. It sought the path from random guesses with the bonds half made, and by drawing the free molecules together, and followed each saddle down on both sides. Isomers of one complex are taken to interconvert freely.", "structures": "The lowest few forms of each molecule and the lowest path's saddles were relaxed in ωB97X-D3(BJ), in def2-TZVP with def2-SVP on C and H. So were that path's intermediates, and the reactants' complex and the deepest one where the potential binds them by over 34 kJ/mol, in one whole spin. That functional also gave the harmonic vibrations (by finite differences), the dipoles, the Mayer bond orders and the Hirshfeld charges, whose free atoms are spherical, spin-restricted Hartree–Fock ones.", "energies": "Single points on those structures in def2-TZVPD, with no counterpoise correction. ωB97M-V is the main method, and each molecule has the spin that is lowest in it. Open shells are unrestricted, and so is a singlet saddle, pair's complex or molecule with a partly filled d shell, where ωB97X-D3(BJ) finds that lower. Those states were tested for stability only in that functional, from which the others start. The d⁰ molecules of Cr, Ru and Os were tested too, unless a doubt says otherwise, but are taken as open shells only where all four functionals prefer that by 8 kJ/mol or more, since exact exchange favours it. Other singlet molecules are restricted and untested. r²SCAN has no exact exchange, and usually puts barriers too low. Spin–orbit coupling is left out, but for the levels of free O, OH and halogen atoms, which are from separate first-order PBE0 runs in our DFT code.", "CCSD(T)": "On restricted Hartree–Fock orbitals with a frozen core, in def2-TZVPP, plus MP2's change on going to def2-QZVPP. It isn't extrapolated to a complete basis. Transition metals' outer s and p shells, and the d shells of Ga to Br and In to I, are correlated in these valence bases with no counterpoise correction, which overbinds their saddles and complexes (by up to 26 kJ/mol, or 39%, in a few tests in MP2).", "thermal_terms": "Ideal gases at 1 bar, of rigid rotors with unscaled harmonic vibrations, each in one conformer. The entropy of modes under about 100 cm⁻¹ is damped by Grimme's formula. All the methods share these terms.", "rates": "Transition-state theory from the free reactants over each saddle, with Eckart's tunnelling. That is in series with their meeting, as hard spheres 5 Å across, and with the products' parting, by detailed balance with such a meeting (or for a single product, with its falling apart at kT/h). They're forward rates, in the limit of high pressure, with any complex in a steady state. An error of 10 kJ/mol changes one eightfold at 300 °C. The shared entropies' error can be tenfold too, and isn't in the spread."}, "known_errors": ["Against measurements on small molecules, ωB97M-V missed three of our five marks. Its reaction enthalpies are off by 7 kJ/mol on average (8%) in 27 cases with no transition metal, which passed, and by 20 (24%) in 14 with one, which missed. Its 16 rates of abstraction are off threefold on average, which passed. Its 12 other rates are off twentyfold, and their changes between like cases by 106%, which missed. The worst are its only two of transition metals: Ti(NMe2)4 with NH3 is ten million times too slow, for no known reason, and Fe(CO)4 with H2, which changes spin, 20,000 times too fast. Its 20 activation energies are off by 7 kJ/mol (42%), which missed. In that order CCSD(T), which lacks that Ti case, is off by 6%, 16%, elevenfold, eightfold and 21%. Four more cases have no calculated rate. Nearly all the rates are of silanes and germanes, and none is of Mo, W, Ru, Rh or Ir, nor of an exchange between centres, a silylation, an addition to an oxo or a transfer of O.", "In 47 random cases with a rate, most of them small, a separate search from other random starts gave one over ten times higher in 1 (2%), by 300,000 times, and over ten times lower in 2.", "DFT refines only the potential's lowest saddle for a stage, unless that fails. "], "molecules": {"Ti(CH3)Cl3": {"spin": "singlet", "reacting_bonds": ["Ti–C 2.01 Å, order 1.20"], "dipole_D": 1.74, "symmetry_number": 3}, "Zn(C2H5)2": {"spin": "singlet", "reacting_bonds": ["Zn–C 1.96 Å, order 0.97"], "charges_e": ["Zn +0.48"], "dipole_D": 0.13, "symmetry_number": 2}, "Ti(C2H5)Cl3": {"spin": "singlet", "reacting_bonds": ["Ti–C 2.01 Å, order 1.14"], "dipole_D": 2.26, "symmetry_number": 1}, "Zn(C2H5)(CH3)": {"spin": "singlet", "reacting_bonds": ["Zn–C 1.94 Å, order 1.01"], "charges_e": ["Zn +0.48"], "dipole_D": 0.09, "symmetry_number": 1}}, "reaction_enthalpy_at_298_K_kJ_mol": {"ωB97M-V": -17.1, "PW6B95-D3(BJ)": -17.6, "PBE0-D3(BJ)": -17.3, "r²SCAN-D4": -16.4, "CCSD(T)": -17.1, "range": "1.2 kJ/mol, 7% of their mean size", "signs": "agree"}, "of_which_zero_point_kJ_mol": -0.6, "reaction_entropy_at_298_K_J_mol_K": 11.4, "ωB97M-V_reaction_free_energy_at_1_bar_kJ_mol": {"100 °C": -21.1, "200 °C": -21.8, "300 °C": -22.5, "400 °C": -23.1}, "paths": [{"whole_spin": "singlet", "tries": 240, "path": "The lowest that one search found. A lower one may exist.", "another_search": "Those tries were in two searches, and the other's path is 0.3 powers of ten slower at 300 °C in ωB97M-V.", "stages": [{"saddle_between": "the reactants' complex and the products' complex, by descents in DFT", "imaginary_mode_cm-1": "36i", "enthalpy_over_the_free_reactants_at_298_K_kJ_mol": {"ωB97M-V": 20.6, "PW6B95-D3(BJ)": 10.1, "PBE0-D3(BJ)": 15.5, "r²SCAN-D4": 17.0, "range": "10.5 kJ/mol, 66% of their mean size", "signs": "agree"}, "of_which_zero_point_kJ_mol": 8.4, "entropy_at_298_K_J_mol_K": -200.8, "parting": ["Ti–C 2.35 Å, order 0.55", "Zn–C 2.75 Å, order 0.10"], "forming": ["Ti–C 2.13 Å, order 1.01", "Zn–C 2.05 Å, order 0.66"], "other_bonds_between_the_two": ["Ti–Zn 2.76 Å, order 0.16", "Cl–Zn 2.56 Å, order 0.25"], "charge_on_the_first_reactants_atoms_e": -0.17, "structure_Å": "Ti 0.00 0.00 0.00; C -1.20 -0.70 -1.90; H -1.42 0.35 -1.63; H -2.14 -1.25 -1.72; H -1.02 -0.62 -2.99; Cl 0.59 1.81 1.12; Cl -2.05 -0.24 0.90; Cl 1.16 -1.81 0.57; Zn 0.37 -2.01 -1.86; C 1.41 -3.41 -2.74; H 0.94 -3.68 -3.71; H 1.34 -4.32 -2.12; C 2.88 -3.02 -2.95; H 2.98 -2.15 -3.61; H 3.37 -2.76 -1.99; H 3.47 -3.84 -3.39; C 1.31 0.55 -1.58; H 1.66 -0.23 -2.29; H 2.19 0.77 -0.95; C 0.88 1.79 -2.37; H 0.06 1.56 -3.07; H 1.72 2.19 -2.97; H 0.54 2.60 -1.70"}], "lowest_complexes_found": [{"what": "an intermediate that of the reacting bonds has only the old Ti–C and the new Ti–C, off the path that was found", "enthalpy_over_the_free_reactants_at_298_K_kJ_mol": {"ωB97M-V": -50.8, "PW6B95-D3(BJ)": -48.7, "PBE0-D3(BJ)": -46.6, "r²SCAN-D4": -38.4, "range": "12.4 kJ/mol, 27% of their mean size", "signs": "agree"}, "entropy_at_298_K_J_mol_K": -162.4, "parting": ["Ti–C 2.04 Å, order 1.20", "Zn–C 4.55 Å, order 0.00"], "forming": ["Ti–C 2.04 Å, order 1.13", "Zn–C 4.56 Å, order 0.00"], "other_bonds_between_the_two": ["Cl–Zn 2.29 Å, order 0.55", "Cl–Zn 2.32 Å, order 0.51"], "charge_on_the_first_reactants_atoms_e": -0.2}]}], "rates": {"°C": [100, 200, 300, 400], "log10_rate_constant_cm3_per_molecule_and_s": {"ωB97M-V": [-19.8, -19.1, -18.6, -18.2], "PW6B95-D3(BJ)": [-18.4, -17.9, -17.6, -17.4], "PBE0-D3(BJ)": [-19.1, -18.5, -18.1, -17.8], "r²SCAN-D4": [-19.3, -18.7, -18.2, -17.9], "range": [1.4, 1.2, 1.0, 0.8]}, "ωB97M-V_log10_chance_per_collision": [-10.3, -9.6, -9.1, -8.7], "ωB97M-V_limited_at_300_°C_by": "a saddle", "ωB97M-V_tunnelling_factor_at_the_highest_saddle": [1.0, 1.0, 1.0, 1.0]}, "doubts": ["Some of these results are doubtful; see the notes after them."], "notes_on_the_results": {"doubts": ["DFT didn't confirm the potential's lowest saddle for a stage of the singlet path, so the one given is from its next, which was up to 39 kJ/mol higher."]}, "run_times": ["search over shapes, conformers and spins, with the learned potential OrbMol-v2, 4 runs (8 to 15 atoms): 16 to 30 s each on 4 vCPUs (AMD EPYC, Intel Xeon).", "ωB97X-D3(BJ) relaxations and vibrations, and single points in four functionals, in PySCF, 3 runs (8 to 15 atoms): 237 to 582 s each on 8 vCPUs (AMD EPYC).", "ωB97X-D3(BJ) relaxations and vibrations, and single points in four functionals, in PySCF (12 atoms): 303 s on 4 vCPUs (Intel Xeon).", "search for a reaction's path, with the learned potential OrbMol-v2, 2 runs (23 atoms): 1,176 to 1,667 s each on 16 vCPUs (AMD EPYC).", "ωB97X-D3(BJ) saddle search and vibrations, and single points in four functionals, in PySCF, 2 runs (23 atoms): 11,894 to 31,290 s each on 16 vCPUs (AMD EPYC).", "ωB97X-D3(BJ) relaxation of a complex, its vibrations, and single points in four functionals, in PySCF (23 atoms): 3,694 s on 16 vCPUs (Intel Xeon).", "CCSD(T) in a triple-zeta basis, and MP2 in that and a quadruple-zeta one, in PySCF, 2 runs (8 to 12 atoms): 575 to 796 s each on 8 vCPUs (AMD EPYC).", "CCSD(T) in a triple-zeta basis, and MP2 in that and a quadruple-zeta one, in PySCF, 2 runs (11 to 15 atoms): 828 to 1,568 s each on 16 vCPUs (AMD EPYC)."]}